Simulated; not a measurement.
{"property": "nucleation of a metal on a surface: a small cluster, flat against heaped", "metal": "Ti", "atoms": 3, "substrate": "bare tetragonal W₂N(001), of the β-Mo₂N type", "series": ["Ti clusters on bare tetragonal W₂N(001), of the β-Mo₂N type, by the number of atoms", "Clusters of 3 atoms on bare tetragonal W₂N(001), of the β-Mo₂N type, by the metal", "Clusters of 3 Ti atoms, by the substrate"], "slab": "The slab was cut from the bulk crystal, with 4 atomic layers. The lowest 2 are held at the bulk's places. Its cell has 96 atoms. This ordered crystal is a model of the cubic phase, whose N atoms are disordered. So a structure in which the slab's atoms have moved far can count some of that gain as binding.", "method": "Plane-wave PAW DFT, with a dipole correction, a 3×3 k-mesh and 0.15 eV of Gaussian smearing, from which the energies are extrapolated to none. PBEsol (cutoff 510 eV) chose the structures. r²SCAN+rVV10 (510 eV) and RPBE (510 eV) relaxed those again wherever they give a value, with no wider search. All are on r²SCAN+rVV10's lattice. In the DFT code each final energy had a search for lower electronic states with collinear spins, which doesn't try every magnetic order. There is no spin–orbit, zero-point or thermal term, and no vibrations were calculated. The free atom is in each method's lowest state, which needn't be the real atom's.", "search": "The learned potentials PET-MAD-S v1.6.0 and PET-OMat-S v1.0.0 (with D3) and a third one relaxed 370 random, grown and altered starts, and any that split or came within 4.3 Å of its periodic image was dropped. PBEsol at 450 eV on a 2×2 k-mesh shifted off Γ began to relax 13 of their low structures, and went on with 5, of which 3 had the full settings. A potential also chose some of the relaxations' steps, but every structure here ends on DFT's own forces (at most 0.06 eV/Å, or 0.08 in the other relaxed methods).", "definitions": "A cluster is heaped if an atom sits on top of others, or stands over 1.2 Å above one and clearly further from the slab, so an upright one counts. Any other is called flat, and can be tilted, puckered or even three-dimensional. Either may be a saddle. One under which a bond of the slab has parted counts apart, as reacted. Reactions, alloying and defects weren't searched for. But for their difference, the energies are of the lower of flat and heaped, and a positive binding is a gain.", "known_errors": "This method missed our own marks against measurements. In r²SCAN+rVV10, dimers' binding on metals had a median error of 47% (0.09 eV; always guessing the measured median gives 34%), too strong in 6 of 14, with the right sign in 10 of 11 changes over 0.1 eV. Lone atoms' binding, nearly all on metals, had a median error of 26% (0.53 eV; always guessing the measured median gives 15%), too strong in 21 of 26, with the right sign in 48 of 62 changes over 0.1 eV. Whether the flat cluster of six is the lower gave the observed wetting in 50 of 59 pairs, and wrongly said 'wets' in 9 and 'does not wet' in 0, while guessing that metals alone are wetted gets 50. No nitride, silica or passivated face was among these. A search of twice the effort from another seed, on 25 random pairs of this sort, ended over 0.1 eV lower for 8 of 129 structures and as much higher for 1 (by at most 1.2 eV, or 11% of that one's binding against free atoms). It found 6 forms that the first hadn't, and missed 3. With a denser mesh (and a metal one layer thicker) or a wider sheet, the binding per atom of 12 clusters of four against free atoms moved by at most 0.09 eV (2%). Heaped less flat moved by at most 0.11 eV (10% of its mean size), but for one case whose new search missed the lowest heap, by 2.0 eV.", "doubts": ["Some of these results are doubtful; see the notes after them."], "energies_eV": {"binding per atom, against lone adatoms": {"PBEsol": 0.28, "r²SCAN+rVV10": 0.19, "RPBE": 0.2}, "binding of the last atom, against a lone adatom": {"PBEsol": 0.5, "r²SCAN+rVV10": 0.4, "RPBE": 0.39}, "energy per atom over the bulk metal": {"PBEsol": 0.06, "r²SCAN+rVV10": -0.06, "RPBE": 0.25}, "binding per atom, against free atoms": {"PBEsol": 5.76, "r²SCAN+rVV10": 4.93, "RPBE": 4.57}}, "agreement_on_the_sign": {"binding per atom, against lone adatoms": "all 3 methods agree"}, "forms_not_found": {"heaped": "The potentials' search gave no heaped structure, so DFT tried none."}, "reacted_over_the_lowest_intact_in_PBEsol_eV": -1.01, "structures_in_PBEsol": {"surface_cell_ang": [[12.1, 0.0], [0.0, 12.1]], "flat": {"shape": "planar", "raised_atoms": 0, "distances_between_neighbours_ang": [2.98, 2.98], "each_atom's_nearest_in_the_slab_ang": ["W 2.57, W 2.63, W 2.65, W 2.72", "W 2.57, W 2.63, W 2.65, W 2.72", "N 1.91"], "heights_over_the_clean_slab's_highest_atom_but_H_ang": [1.31, 1.31, 1.5], "largest_move_of_a_slab_atom_but_H_ang": 0.44, "bader_charge_e": 2.3, "atoms'_Hirshfeld_moments_muB": [0.0, 0.0, 0.0], "moment_of_the_cell_muB": 0.0, "work_function_eV": 3.51, "binding_within_the_cluster_lifted_off_and_frozen_eV": 3.79, "binding_of_that_frozen_cluster_to_the_slab_eV": 13.5, "distance_to_its_periodic_image_ang": 9.1, "atoms_from_its_middle_ang": ["Ti -0.96 1.97 -0.06", "Ti 1.97 -0.97 -0.06", "Ti -1.00 -1.00 0.13"], "nearest_slab_atoms_ang": ["N -1.11 -1.11 -1.77", "W 0.73 0.73 -1.54", "W 0.50 -2.46 -1.66", "W -2.46 0.50 -1.66", "W 3.49 -2.49 -1.60", "W -2.49 3.49 -1.60", "W 0.50 3.62 -1.66", "W 3.62 0.50 -1.66", "W -2.64 -2.64 -1.59", "W -0.95 2.08 -3.35", "W 2.08 -0.95 -3.35", "N 2.09 -4.07 -1.42", "N -4.07 2.09 -1.42"]}, "reacted": {"shape": "planar", "distances_between_neighbours_ang": [2.8, 3.05], "each_atom's_nearest_in_the_slab_ang": ["N 1.85", "W 2.59, W 2.62, W 2.67, W 2.71", "W 2.54, W 2.62, W 2.64, W 2.71"], "heights_over_the_clean_slab's_highest_atom_but_H_ang": [1.41, 1.29, 1.25], "slab_bonds_parted": {"N–W": 3}, "largest_move_of_a_slab_atom_but_H_ang": 1.91, "bader_charge_e": 2.45, "atoms'_Hirshfeld_moments_muB": [0.0, 0.0, 0.0], "moment_of_the_cell_muB": 0.0, "work_function_eV": 3.55, "distance_to_its_periodic_image_ang": 9.1, "atoms_from_its_middle_ang": ["Ti -0.87 -1.03 0.09", "Ti 1.92 -0.98 -0.03", "Ti -1.05 2.01 -0.07"], "nearest_slab_atoms_ang": ["N -2.69 -1.09 -0.23", "W 0.53 0.64 -1.49", "W 3.41 -2.51 -1.56", "W 0.37 3.57 -1.62", "W -2.63 3.51 -1.55", "W 0.42 -2.54 -1.65", "W 3.45 0.52 -1.62", "W -2.73 0.47 -1.53", "W -2.78 -2.55 -1.53", "W -1.14 2.03 -3.29", "W 1.93 -0.98 -3.30", "N 4.98 -1.02 -1.36", "N -1.16 5.12 -1.38", "N 2.02 2.15 -1.47", "N 1.95 -4.10 -1.37"]}}, "lone_adatom": {"binding_against_the_free_atom_eV": {"PBEsol": 5.48, "r²SCAN+rVV10": 4.74, "RPBE": 4.37}, "in_PBEsol": {"each_atom's_nearest_in_the_slab_ang": ["N 1.89"], "heights_over_the_clean_slab's_highest_atom_but_H_ang": [1.51], "largest_move_of_a_slab_atom_but_H_ang": 0.38, "bader_charge_e": 0.86, "atoms'_Hirshfeld_moments_muB": [0.0], "moment_of_the_cell_muB": 0.0, "work_function_eV": 3.62}}, "free_atom's_unpaired_electrons": {"PBEsol": 4.0, "r²SCAN+rVV10": 4.0, "RPBE": 3.7}, "bulk_metal_cohesive_energy_eV": {"PBEsol": 5.82, "r²SCAN+rVV10": 4.88, "RPBE": 4.81}, "clean_slab_in_PBEsol": {"work_function_eV": 4.0}, "other_runs": "Those of the lone adatom, the clean slab and the other references are in this pair's record of two atoms, and each smaller cluster's in its own.", "notes_on_the_results": {"doubts": ["The lone adatom is only metastable. A separate search found one that stretches or opens a bond of the surface, and is more strongly bound by 1.17 eV in RPBE (21% of its binding).", "With 2 and 3 Ti a reacted structure lies lower in PBEsol, so the intact ones that the energies use are only metastable.", "The program questioned the state or energy of the flat cluster in r²SCAN+rVV10 (lower_energy_magnetic_state).", "The clean slab is magnetic in r²SCAN+rVV10, which may be an artefact, and the energies there include whatever of that magnetism the metal quenches."]}, "run_times": ["relaxations with a learned potential, and not DFT, 3 runs (99 atoms): 1 to 20 s each on one shared H100.", "search for a cluster's structures on the learned potential PET-MAD-S v1.6.0 (99 atoms): 662 s on 8 vCPUs (AMD EPYC).", "search for a cluster's structures on the learned potential PET-OMat-S v1.0.0 (99 atoms): 293 s on 8 vCPUs (AMD EPYC).", "PBEsol points of a first look at a cluster, in the DFT code, 6 runs (99 atoms): 143 to 338 s each on 16 vCPUs (AMD EPYC, Intel Xeon, Intel Xeon 6975P-C).", "PBEsol points of a first look at a cluster (first steps chosen on PET-MAD-S v1.6.0, corrected to them), in the DFT code, 3 runs (99 atoms): 299 to 586 s each on 16 vCPUs (Intel Xeon).", "PBEsol points of a first look at a cluster (first steps chosen on PET-OMat-S v1.0.0, corrected to them), in the DFT code, 4 runs (99 atoms): 144 to 874 s each on 16 vCPUs (AMD EPYC, Intel Xeon).", "PBEsol points that relax a cluster (first steps chosen on PET-OMat-S v1.0.0, corrected to them), in the DFT code (99 atoms): 598 s on 16 vCPUs (Intel Xeon).", "PBEsol points that relax a cluster (first steps chosen on PET-MAD-S v1.6.0, corrected to them), in the DFT code (99 atoms): 321 s on 8 vCPUs (AMD EPYC 9755).", "PBEsol points that relax a cluster, in the DFT code, 3 runs (99 atoms): 96 to 178 s each on 8 vCPUs (AMD EPYC 9755, Intel Xeon).", "PBEsol points that relax a cluster, with the search for lower states (first steps chosen on PET-OMat-S v1.0.0, corrected to them), in the DFT code (99 atoms): 1,080 s on 32 vCPUs (AMD EPYC 9755).", "PBEsol points that relax a cluster, with the search for lower states, in the DFT code, 2 runs (99 atoms): 594 to 1,075 s each on 32 vCPUs (AMD EPYC, Intel Xeon).", "r²SCAN+rVV10 points that relax a cluster, with the search for lower states (first steps chosen on PET-OMat-S v1.0.0, corrected to them), in the DFT code (99 atoms): 1,299 s on 32 vCPUs (AMD EPYC).", "RPBE points that relax a cluster, with the search for lower states (first steps chosen on PET-OMat-S v1.0.0, corrected to them), in the DFT code (99 atoms): 2,981 s on 32 vCPUs (Intel Xeon).", "PBEsol single points of a cluster lifted off its slab, with the search for lower states, in the DFT code (3 atoms): 297 s on 8 vCPUs (Intel Xeon)."]}